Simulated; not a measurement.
{"what": "One Ar atom of 15 eV hits amorphous SiO₂ with 4.1 Si–CH₃ per nm², along the normal, as an ion from a plasma would", "aimed_at": "point 1 of an evenly scattered sequence", "series": "Other records change one of the energy, the projectile, the angle, the aim and the surface.", "method": "Born–Oppenheimer dynamics on r²SCAN forces from plane-wave PAW DFT in VASP, at a cutoff of 400 eV, with the PAW files O_GW_new, Si_GW, H_GW, C_GW_new and Ar_GW, the Γ point, Gaussian smearing of 0.08 eV and no dipole correction. Our script moved the atoms by velocity Verlet, with a varying time step. The slab was relaxed in r²SCAN, to forces of 0.09 eV/Å, and starts at rest, with no thermal or zero-point motion. The Ar arrives as a neutral atom with 15 eV far from the surface, and stands for an ion that has been neutralised on its way in. The atoms at the slab's back are on weak springs, with friction and a mass of at least 16 daltons, so that they take up the shock as a deep solid would. Atoms over 6.8 Å to the side of the first contact have a weaker friction, which takes up what would have spread sideways, unless the projectile has touched them or they're off their sites. Spin-polarised states are tried as atoms come loose. They're also tried every 70 steps while a bond is broken. From 377 fs on, up to 32 more trials come every four steps while a recoil of B, C, N, O, S, Se, Mo or W that has been torn from its bonds has no moment, or has come back with a high spin (when a lower one is tried), and up to 20 of them every ten steps while a bond is broken and there's no spin. A torn recoil counts as loose. If a trial's state is lower, and the atom or group that gains the moment is loose, that gets the difference back as motion, having been pulled back by too high a state. Otherwise the difference is lost. Whatever comes clear of the slab is taken out of the cell, and its energy is corrected for the rest of its way by calculating it and the slab apart. The run ends 60 fs after the last atom had 1 eV or was on its way out, or at a limit of time or steps. It goes on for up to 510 fs after the hardest collision while a halogen, or a projectile heavier than He, is driven in and most of the energy is potential, since it may then rebound. This one first stopped at 398 fs, and was continued in case a displaced atom had been slow only at its turning point. If a bond has changed, an atom other than H is over 2 Å from its place, or the slab has gained or lost an atom, it's then relaxed with its back held, which is a sudden quench.", "surface": "The slab was cut from a glass that the learned potential PET-MAD-S 1.6 quenched from the melt, and that r²SCAN+rVV10 relaxed to zero stress. Its lower part is held, and the cut bonds there are capped with H or OH. That potential chose which silanols to condense, and annealed the top, and r²SCAN+rVV10 then chose among several forms. CH₃ took the place of every silanol's OH, and one Si bears two. This is one patch of 1.5 nm² of one glass, whose sites differ from each other and from other patches'. It has strained small rings, and hollows about 5 Å deep. Its CH₃ are crowded, so taking one off can also release strain. For this impact it was repeated sideways, to 2 times the area. The cell is Si₅₈C₁₂O₁₀₈H₄₈, over 290 Å², and 11.3 Å thick. Here only 38 atoms count as its back, and the rest are free.", "known_errors": "This is one trajectory, and no yield or mean. The first collision changes smoothly with the aim and the energy, but what leaves and what damage stays can change wholly with a shift of a few tenths of an Å, as a real surface's vibrations would bring. The surface is undamaged, where one under a plasma is soon disordered. The electrons stay in their ground state, so an ion's neutralisation energy and any heating of the electrons are left out. Along the part of its path that lies no more than 1 Å outside the slab, Lindhard and Scharff's formula puts the projectile's loss to them at 1.0 eV (7% of its energy), which is only a rough guide for so slow an atom, and ignores the slab's gap, which should lessen it. The usual cells' sizes and frictions were tested with the learned potential NEP89 and a ZBL repulsion, on 780 impacts of Ar at 25 to 75 eV on 13 surfaces, against cells of about 800 to 1,500 atoms, which for the amorphous ones were wider but no deeper. The projectile's fate was the same in 97%, and the energy that it kept differed by a mean 0.4% of the impact's. Where either cell lost an atom off its top, both lost as many in about 70%. The counts of broken bonds differed by 28% of their mean. This sort of impact hasn't been checked against measurements.", "doubts": ["Some of these results are doubtful; see the notes after them."], "depths": "Depths count down from the host's top, which is the highest atom of its own elements in the slab at rest, outside any loose molecule, and are negative above that. Bonds are judged by distance.", "first_atoms_near_the_line_of_flight_in_r²SCAN": [{"atom": "H", "depth_Å": -1.21, "off_the_line_by_Å": 0.98, "bonded_to": "1 C", "its_shortest_bond_Å": 1.09, "Bader_charge_e": 0.07}, {"atom": "H", "depth_Å": -1.36, "off_the_line_by_Å": 1.54, "bonded_to": "1 C", "its_shortest_bond_Å": 1.1, "Bader_charge_e": 0.05}, {"atom": "C", "depth_Å": -1.01, "off_the_line_by_Å": 1.72, "bonded_to": "1 Si and 3 H", "its_shortest_bond_Å": 1.09, "Bader_charge_e": -0.86}, {"atom": "H", "depth_Å": -1.05, "off_the_line_by_Å": 1.84, "bonded_to": "1 C", "its_shortest_bond_Å": 1.1, "Bader_charge_e": 0.07}], "outcome_in_r²SCAN": "The Ar hasn't left by the end, when it's 0.1 Å beneath the host's top, with 0.2 eV of kinetic energy. Once relaxed it lies 0.5 Å beneath the host's top, 3.26 Å from the nearest H. Nothing leaves within 542 fs. Once relaxed, atoms of the slab that have moved by over 1 Å: 2 C and 14 H (the deepest began 1.2 Å beneath the host's top), of which 6 took a like atom's place (6 with no change of bonds, as when a group turns). The furthest move is 2.66 Å. Bonds between its remaining atoms that are broken: none. New ones: none.", "the_trajectory_in_r²SCAN": {"fs": 542, "steps": 363, "the_projectile's_greatest_depth_Å": 0.17, "its_closest_approaches_Å": {"C": 2.21, "H": 1.84, "O": 2.83, "Si": 2.02}, "greatest_kinetic_energy_of_one_of_the_slab's_atoms_eV": {"O": {"in_the_trajectory": 0.39, "from_a_head-on_collision_of_two_free_atoms": 12.25}, "Si": {"in_the_trajectory": 1.24, "from_a_head-on_collision_of_two_free_atoms": 14.54}, "C": {"in_the_trajectory": 2.53, "from_a_head-on_collision_of_two_free_atoms": 10.66}, "H": {"in_the_trajectory": 0.49, "from_a_head-on_collision_of_two_free_atoms": 1.44}}, "where_the_energy_is_at_the_end_eV": {"the_motion_of_all_that_left": 0.0, "the_motion_of_all_that_stayed": 3.95, "potential_energy": 3.27, "taken_up_by_friction": 9.27, "lost_by_the_total's_error": -1.5}, "some_steps": {"columns": ["fs", "the projectile's depth, Å", "its kinetic energy, eV", "its nearest atom, Å", "the slab's kinetic energy, eV", "the potential energy, eV"], "rows": [[1.3, -4.01, 15.0, "H 2.97", 0.0, 0.0], [8.8, -3.38, 14.77, "H 2.39", 0.0, 0.21], [16.3, -2.75, 13.54, "H 1.98", 0.12, 1.31], [25.3, -2.07, 10.05, "H 1.97", 1.0, 3.91], [31.3, -1.69, 7.65, "H 1.98", 1.87, 5.44], [35.8, -1.43, 6.05, "H 1.89", 2.96, 5.94], [49.3, -0.85, 3.25, "H 2.12", 5.81, 5.88], [70.7, -0.3, 0.91, "Si 2.09", 5.56, 8.5], [167.8, -0.2, 1.69, "H 2.39", 6.16, 5.83], [251.4, -0.25, 1.59, "H 2.40", 4.86, 5.78], [341.1, -0.1, 0.62, "H 2.55", 5.0, 4.97], [503.1, 0.12, 0.1, "H 2.43", 4.02, 3.71]]}}, "the_hardest_collision": {"about": "The step with the greatest force on the projectile, before anything had left. Its potential energy counts from the slab at rest and the projectile far away, and is a single point in each method on r²SCAN's structures.", "fs": 31.3, "depth_Å": -1.69, "nearest_atom": "H", "distance_Å": 1.98, "r²SCAN_force_eV_per_Å": 7.4, "the_projectile's_kinetic_energy_eV": 7.65, "potential_energy_eV": {"r²SCAN": 5.44, "r²SCAN+rVV10": 5.32, "PBEsol": 5.06, "RPBE": 6.03}, "the_methods'_spread": "0.97 eV, which is 6% of the impact's energy"}, "afterwards": {"about": "The slab was relaxed in r²SCAN to forces of 0.07 eV/Å, which can leave a few tenths of an eV of strain. The lasting energy is that of this slab over the untouched slab's and the free projectile's. The other methods' are single points on r²SCAN's structures.", "lasting_energy_eV (negative is downhill)": {"r²SCAN": 0.1, "r²SCAN+rVV10": 0.03, "PBEsol": 0.25, "RPBE": 0.16}, "methods_on_its_sign": "too near zero to tell", "starting_places_with_no_like_atom_within_1_Å": "2 C and 7 H", "the_projectile's_place": "-3.27 -0.81 -0.46", "the_furthest_moves_of_over_1_Å": ["H from -1.31 -1.29 1.05 to 0.14 -3.41 1.74", "H from 1.51 -1.01 -1.13 to -0.15 -0.22 0.25", "H from 1.08 -6.13 -0.72 to -0.06 -6.59 0.77", "H from 0.07 -6.39 0.73 to -0.26 -7.61 -0.67", "H from 3.00 -0.15 -1.23 to 1.54 -0.44 -0.23", "H from 2.32 -0.50 0.37 to 1.15 0.47 1.24", "H from -0.04 1.54 1.36 to -0.44 3.08 1.10", "C from 2.07 -0.22 -0.66 to 0.83 0.26 0.21", "H from -0.31 4.63 -0.72 to -0.54 5.33 0.63", "H from -0.12 -7.41 -0.72 to 0.99 -6.37 -0.65"]}, "starting_structure": {"about": "36 atoms at and beneath the first contact, relaxed in r²SCAN. All places are in Cartesian Å, with x and y from the aim, and z from the host's top. The line of flight crosses x = y = 0 at z = 3.84.", "cell": [[11.864, 12.041, 0.0], [-12.232, 12.041, 0.0], [0.0, 0.0, 25.3]], "r²SCAN_gap_on_these_k-points_eV": 6.16, "atoms": ["H -0.20 -2.43 1.82", "H 3.97 0.93 1.70", "H -0.04 1.54 1.36", "H 0.41 -0.89 1.21", "H -1.31 -1.29 1.05", "H 3.80 -2.64 1.04", "C -0.29 -1.70 1.01", "C 4.56 0.92 0.78", "H 4.60 -0.10 0.40", "H 2.32 -0.50 0.37", "C -0.29 1.67 0.30", "H -0.65 2.70 0.18", "H -1.11 0.99 0.05", "O 2.33 2.50 -0.42", "Si 3.93 2.18 -0.43", "O -1.22 -3.77 -0.48", "Si -0.07 -2.63 -0.55", "O 1.34 -3.48 -0.61", "C 2.07 -0.22 -0.66", "H -0.31 4.63 -0.72", "Si 1.17 1.38 -0.80", "Si 2.90 -3.80 -0.95", "H 1.51 -1.01 -1.13", "H 3.00 -0.15 -1.23", "O -0.39 -1.75 -1.93", "O 4.30 1.79 -2.02", "O 3.32 -2.68 -2.05", "O 0.65 1.47 -2.36", "O -1.07 3.40 -2.86", "O 0.52 -3.65 -3.40", "Si 0.16 -2.07 -3.43", "Si 0.25 2.59 -3.44", "Si 3.03 -2.14 -3.54", "O 1.61 -1.33 -3.63", "O -0.88 -1.85 -4.65", "O -0.14 1.99 -4.90"]}, "notes_on_the_results": {"doubts": ["The total energy rose by up to 1.50 eV (10% of the impact's energy)."]}, "run_times": ["r²SCAN relaxation in VASP, 2 runs (226 atoms): 3,784 to 5,189 s each on 32 vCPUs (AMD EPYC).", "single points of a free atom or molecule in VASP, in several spin states (r²SCAN) (1 atoms): 32 s on 16 vCPUs (AMD EPYC).", "a leg of a r²SCAN trajectory in VASP, 7 runs (227 atoms): 1,892 to 9,502 s each on 32 vCPUs (AMD EPYC, Intel Xeon).", "r²SCAN relaxation in VASP, after an impact, 2 runs (227 atoms): 3,962 to 6,037 s each on 32 vCPUs (Intel Xeon).", "single points in VASP (r²SCAN, r²SCAN+rVV10, PBEsol, RPBE), 3 runs (226 to 227 atoms): 899 to 1,098 s each on 32 vCPUs (AMD EPYC, Intel Xeon).", "single points of a free atom or molecule in VASP, in several spin states (r²SCAN, r²SCAN+rVV10, PBEsol, RPBE) (1 atoms): 54 s on 16 vCPUs (AMD EPYC).", "r²SCAN single point in VASP, with Bader's charges by critic2 (226 atoms): 591 s on 32 vCPUs (Intel Xeon)."]}